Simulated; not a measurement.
{"reaction": "Ru(CO)3 + HCl → RuHCl(CO)3", "what": "Oxidative addition in the gas: the metal inserts into the Cl–H bond of HCl.", "about": "One reaction of two uncharged molecules in the gas. The first is a precursor for atomic layer or chemical vapour deposition, a fragment of one or the product of its earlier exchanges, and the other a co-reactant, etchant, by-product or radical that it may meet. Such reactions run where doses overlap, and are only analogues of those on a surface. The reaction was listed by rule, so the same pair may react faster in another way, and its molecules may never have been made. Each is taken as a monomer, though some, such as BH3 and many of Al's, dimerise. Formulas show which atoms are joined, and no multiple bonds.", "method": {"program": "PySCF 2.15.1, in Gaussian basis sets with density fitting. Elements beyond Kr have scalar-relativistic core potentials, and lighter ones no relativity.", "search": "The learned potential OrbMol-v2 searched each molecule's shapes, conformers and spins. It sought the path from random guesses with the bonds half made, and by drawing the free molecules together, and followed each saddle down on both sides. Isomers of one complex are taken to interconvert freely.", "structures": "The lowest few forms of each molecule and the lowest path's saddles were relaxed in ωB97X-D3(BJ), in def2-TZVP with def2-SVP on C and H. So were that path's intermediates, and the reactants' complex and the deepest one where the potential binds them by over 34 kJ/mol, in one whole spin. That functional also gave the harmonic vibrations (by finite differences), the dipoles, the Mayer bond orders and the Hirshfeld charges, whose free atoms are spherical, spin-restricted Hartree–Fock ones.", "energies": "Single points on those structures in def2-TZVPD, with no counterpoise correction. ωB97M-V is the main method, and each molecule has the spin that is lowest in it. Open shells are unrestricted, and so is a singlet saddle, pair's complex or molecule with a partly filled d shell, where ωB97X-D3(BJ) finds that lower. Those states were tested for stability only in that functional, from which the others start. The d⁰ molecules of Cr, Ru and Os were tested too, unless a doubt says otherwise, but are taken as open shells only where all four functionals prefer that by 8 kJ/mol or more, since exact exchange favours it. Other singlet molecules are restricted and untested. r²SCAN has no exact exchange, and usually puts barriers too low. Spin–orbit coupling is left out, but for the levels of free O, OH and halogen atoms, which are from separate first-order PBE0 runs in our DFT code.", "CCSD(T)": "On restricted Hartree–Fock orbitals with a frozen core, in def2-TZVPP, plus MP2's change on going to def2-QZVPP. It isn't extrapolated to a complete basis. Transition metals' outer s and p shells, and the d shells of Ga to Br and In to I, are correlated in these valence bases with no counterpoise correction, which overbinds their saddles and complexes (by up to 26 kJ/mol, or 39%, in a few tests in MP2).", "thermal_terms": "Ideal gases at 1 bar, of rigid rotors with unscaled harmonic vibrations, each in one conformer. The entropy of modes under about 100 cm⁻¹ is damped by Grimme's formula. All the methods share these terms.", "rates": "Transition-state theory from the free reactants over each saddle, with Eckart's tunnelling. That is in series with their meeting, as hard spheres 5 Å across, and with the products' parting, by detailed balance with such a meeting (or for a single product, with its falling apart at kT/h). They're forward rates, in the limit of high pressure, with any complex in a steady state. An error of 10 kJ/mol changes one eightfold at 300 °C. The shared entropies' error can be tenfold too, and isn't in the spread."}, "known_errors": ["Against measurements on small molecules, ωB97M-V missed three of our five marks. Its reaction enthalpies are off by 7 kJ/mol on average (8%) in 27 cases with no transition metal, which passed, and by 20 (24%) in 14 with one, which missed. Its 16 rates of abstraction are off threefold on average, which passed. Its 12 other rates are off twentyfold, and their changes between like cases by 106%, which missed. The worst are its only two of transition metals: Ti(NMe2)4 with NH3 is ten million times too slow, for no known reason, and Fe(CO)4 with H2, which changes spin, 20,000 times too fast. Its 20 activation energies are off by 7 kJ/mol (42%), which missed. In that order CCSD(T), which lacks that Ti case, is off by 6%, 16%, elevenfold, eightfold and 21%. Four more cases have no calculated rate. Nearly all the rates are of silanes and germanes, and none is of Mo, W, Ru, Rh or Ir, nor of an exchange between centres, a silylation, an addition to an oxo or a transfer of O.", "In 47 random cases with a rate, most of them small, a separate search from other random starts gave one over ten times higher in 1 (2%), by 300,000 times, and over ten times lower in 2.", "DFT refines only the potential's lowest saddle for a stage, unless that fails. "], "molecules": {"Ru(CO)3": {"spin": "singlet", "other_spins_over_it_kJ_mol": {"triplet": {"ωB97M-V": 24.8, "PW6B95-D3(BJ)": 34.9, "PBE0-D3(BJ)": 30.8, "r²SCAN-D4": 33.9}}, "charges_e": ["Ru +0.20"], "dipole_D": 2.7, "symmetry_number": 1}, "HCl": {"spin": "singlet", "reacting_bonds": ["Cl–H 1.28 Å, order 0.99"], "charges_e": ["Cl -0.13"], "dipole_D": 1.26, "symmetry_number": 1}, "RuHCl(CO)3": {"spin": "singlet", "reacting_bonds": ["Ru–Cl 2.33 Å, order 0.82", "Ru–H 1.54 Å, order 0.92"], "charges_e": ["Ru +0.27"], "dipole_D": 3.08, "symmetry_number": 1}}, "the_parted_bond_in_the_product": "Cl–H 3.14 Å, order 0.00", "reaction_enthalpy_at_298_K_kJ_mol": {"ωB97M-V": -214.7, "PW6B95-D3(BJ)": -196.6, "PBE0-D3(BJ)": -199.7, "r²SCAN-D4": -206.9, "CCSD(T)": -204.1, "range": "18.1 kJ/mol, 9% of their mean size", "signs": "agree"}, "of_which_zero_point_kJ_mol": 10.4, "reaction_entropy_at_298_K_J_mol_K": -147.1, "ωB97M-V_reaction_free_energy_at_1_bar_kJ_mol": {"100 °C": -159.4, "200 °C": -144.2, "300 °C": -129.0, "400 °C": -113.8}, "paths": [{"whole_spin": "singlet", "tries": 64, "path": "The lowest found. A lower one may exist.", "stages": [{"no_barrier": "On the potential the free reactants can fall together into the product with no barrier. ωB97X-D3(BJ) single points at 21 places on that approach, from +10 to -238 kJ/mol over those molecules in their lowest spins, show none over 4 kJ/mol, though one between two of them wouldn't show, and that functional and basis tend to bind more than ωB97M-V does."}], "lowest_complexes_found": [{"what": "the reactants' complex", "enthalpy_over_the_free_reactants_at_298_K_kJ_mol": {"ωB97M-V": -65.7, "PW6B95-D3(BJ)": -63.9, "PBE0-D3(BJ)": -68.9, "r²SCAN-D4": -73.1, "range": "9.2 kJ/mol, 14% of their mean size", "signs": "agree"}, "entropy_at_298_K_J_mol_K": -128.2, "parting": ["Cl–H 1.29 Å, order 0.94"], "forming": ["Ru–Cl 2.48 Å, order 0.33", "Ru–H 3.07 Å, order 0.00"], "charge_on_the_first_reactants_atoms_e": -0.21}]}], "rates": {"no_saddle": "The methods enter only by the reaction's free energy, so their agreement says nothing of the rate's error.", "°C": [100, 200, 300, 400], "log10_rate_constant_cm3_per_molecule_and_s": {"hard spheres": [-9.4, -9.3, -9.3, -9.3]}, "ωB97M-V_log10_chance_per_collision": [0.0, 0.0, 0.0, 0.0], "ωB97M-V_limited_at_300_°C_by": "the reactants' meeting, so this is only a ceiling, and the need to line up can make the real rate far lower"}, "doubts": ["A single product has to lose its energy in collisions, so at a reactor's low pressure the rate can be far lower, or the product may fall apart in another way."], "run_times": ["search over shapes, conformers and spins, with the learned potential OrbMol-v2, 3 runs (2 to 9 atoms): 10 to 42 s each on 4 vCPUs (AMD EPYC).", "ωB97X-D3(BJ) relaxations and vibrations, and single points in four functionals, in PySCF (7 atoms): 2,495 s on 16 vCPUs (Intel Xeon).", "ωB97X-D3(BJ) relaxations and vibrations, and single points in four functionals, in PySCF (2 atoms): 8 s on 4 vCPUs (AMD EPYC).", "ωB97X-D3(BJ) relaxations and vibrations, and single points in four functionals, in PySCF (9 atoms): 597 s on 8 vCPUs (AMD EPYC).", "search for a reaction's path, with the learned potential OrbMol-v2 (9 atoms): 159 s on 16 vCPUs (AMD EPYC).", "ωB97X-D3(BJ) single points along a path, in PySCF (9 atoms): 454 s on 8 vCPUs (AMD EPYC).", "ωB97X-D3(BJ) relaxation of a complex, its vibrations, and single points in four functionals, in PySCF (9 atoms): 464 s on 8 vCPUs (AMD EPYC).", "CCSD(T) in a triple-zeta basis, and MP2 in that and a quadruple-zeta one, in PySCF (7 atoms): 1,041 s on 8 vCPUs (AMD EPYC).", "CCSD(T) in a triple-zeta basis, and MP2 in that and a quadruple-zeta one, in PySCF (2 atoms): 4 s on 4 vCPUs (AMD EPYC).", "CCSD(T) in a triple-zeta basis, and MP2 in that and a quadruple-zeta one, in PySCF (9 atoms): 1,111 s on 16 vCPUs (AMD EPYC)."]}